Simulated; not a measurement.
{"film": "amorphous InGaZnO₄", "defect": "an oxygen vacancy", "series": "Oxygen vacancies in amorphous InGaZnO₄, from site to site", "method": "Plane-wave PAW DFT in our DFT code, at the one k-point (¼, ¼, ¼) and at the film's own fixed lattice. r²SCAN found the structures, with the middle of a smooth cutoff at 330 eV in the searches and then at 540 eV. HSE06, DD-PBE0 and HISS are single points at those structures, at 510 eV. DD-PBE0 has 1/ε∞ = 0.276 of exact exchange, by the film's calculated ε∞, and HISS is a double range-separated hybrid. An even number of electrons was relaxed without spin, and then tested for a lower magnetic state in r²SCAN, but in the hybrids only at saddles with a narrow gap. \"HSE06, relaxed\" is no single point, but has each structure converged again in HSE06. At each charge DFT relaxed starting structures about the site, and for a full shell that stayed there a learned potential proposed more. The lowest form at the site was taken, which needn't be the lowest in the cell. Where hops were searched, it then settled, step by step, into any lower minimum that it reaches with its electrons kept, either over less than 0.2 eV or, if that minimum is no hop away, by a way no higher than its lowest hop. Values are for the settled form unless they say otherwise. A vacancy lies at that O site of the perfect film which is left over when all O are matched to those by the least movement, so it can move while trapped electrons stay on some of the same metals. An ionised one often settles at another site, and its main level then includes that move. Annealing, which wasn't done, would let an ionised one find lower sites and the glass close up further about it, and so raise its levels. A hop moves an O or H by over 1.5 Å to another site, or changes what an H is bonded to. It keeps any trapped electrons at every minimum and saddle on its way, and in r²SCAN has a barrier back of at least 0.15 eV. Its barrier is r²SCAN's highest saddle over the start, with no zero-point energy or correction for images. Where it has several, those within 0.1 eV of that one were tested too, and some lower ones, as where its prefactor is large. Its rate adds the waiting time over any of them that lengthens the wait by a quarter or more in some method. An untested one may still be the slowest. A rate is along that one way, and counts no time in any minimum but the start. A hop's end may fall further. A single hop may be undone, so these aren't the activation energies of diffusion. Climbing-image nudged elastic bands (NEBs) ran towards the likeliest neighbouring minima. A saddle was sought at each hump, and any that converged was relaxed down both sides, until saddles, or NEBs with no hump, joined the two ends, or a few rounds had run. The lowest hops found are given, with each sort of end in turn. Rates are from harmonic transition-state theory with quantum modes and no thermal expansion, times Skodje and Truhlar's tunnelling factor for a parabolic barrier. A prefactor is one saddle's rate divided by exp(−barrier/kT), so it includes the zero-point energy, which the barrier leaves out. Every method's rate has r²SCAN's prefactor, in which any other mode within 15 cm⁻¹ of zero counts as 15. The modes are the whole cell's, at the lower cutoff. Structures and charges are r²SCAN's. In, Ga and Zn count as bonded to O within 2.65, 2.35 and 2.5 Å, and to H within 2.45, 2.2 and 2.25. A bond to O is broken or made if it passes that by 0.15 Å on both sides. Coordinates are in Å from the O, the vacant site, the H or the middle of two H.", "film's_making": "The film is modelled by 8 cubic, periodic and stoichiometric cells of 168 atoms, with no surface and no hydrogen of their own. A learned potential cooled each from a melt, at 10 K/ps from 1,900 to 700 K, at no pressure. r²SCAN relaxed the cells to zero pressure, though a cube keeps a shear stress of about 1 GPa, and aged them: it put a vacancy (neutral, and +2) or a proton at each O, or a hydride beside each metal atom, relaxed, undid that and relaxed again, and kept any form that was over 0.04 eV lower with no O–O or metal–metal bond. A wider search can still find lower ones. A sputtered or ALD film isn't made so, and its structure may differ.", "known_errors": "At 34 sites r²SCAN's search was repeated with twice the effort and another seed. Of their 50 lowest barriers, 37 stayed within 0.05 eV. The rest moved by a median of 24%, and three several-fold, mostly as the defect began in another form. At the full cutoff and with opposite finite differences, 12 hops' r²SCAN prefactors moved by 0.08 of a decade (root mean square; 20%), but the harmonic approximation itself wasn't tested. Converged again in cells eight times as large, in r²SCAN at the lower cutoff, 61 barriers moved by 0.10 eV (root mean square; 12% of their mean), and most where the defect rearranges the film widely. Nine more had saddles whose filled level lay over r²SCAN's conduction edge or within 0.3 eV of it, and at least four of those ionised. Even with their electrons kept at the defect, the nine fell by 25% on average (17% in HSE06 at those structures), and two by over 75%. At the same structures, 31 r²SCAN barriers differed in VASP by 0.05 eV (root mean square; 6%). Against the RPA at the same structures, 36 barriers of defects with H were on average 12% lower in r²SCAN, and 7 to 8% in HSE06 and DD-PBE0, while HISS's scattered by 12%. For 24 of bare vacancies, the root mean square difference was 5% in HSE06 and DD-PBE0, 10% in r²SCAN and 14% in HISS. ", "lab_check": "We found no measured barrier or rate that is known to be this defect's, so these values are unchecked. Models of films' anneals and transistors' drift that were built on like calculations have missed their tests against measurements.", "cell": {"atoms": "In24 Ga24 Zn24 O96", "side_Å": 12.93, "film's_density_g/cm³": 5.84}, "site": "cell 1, site 97 (InGa2Zn), an O that was chosen at random, apart from its cell's others, but its defect then led to a lower form of the cell, in which it needn't be a typical one", "charges": [{"charge": "+2", "start": {"vacant_O_site_in_the_perfect_film": {"its_metals_(and_how_many_O_each_has)": "Ga at 1.92 Å (4 O), Zn at 2.00 Å (4 O), Ga at 2.11 Å (6 O), In at 2.25 Å (6 O)", "Bader_charge_e": -1.32, "electron's_potential_energy_over_the_mean_at_O_eV": -0.16}}, "search": "20 relaxations at neighbouring places, 30 NEBs and 37 saddles", "hops": [{"hop": "the vacancy moves", "saddles_on_the_way": 1, "film's_change": {"furthest_move": "O by 2.21 Å", "move_over_0.5_Å": "3 O, 1 Zn and 1 Ga", "bonds_broken": "1 In–O and 2 Zn–O", "bonds_made": "2 Ga–O and 2 Zn–O"}, "saddle": {"its_unstable_mode_moves_most": "O", "moving_O's_metals": "Ga at 1.82 Å (4 O), In at 2.05 Å (5 O)", "atoms_within_3.5_Å_of_the_moving_O_xyz": "O 0.00 0.00 0.00; Ga 1.17 -0.64 1.23; In -0.59 0.12 -1.95; O -1.33 1.66 1.74; O -2.52 0.48 -1.08; O 1.42 -0.81 -2.27; O 2.52 -1.29 0.06; O 0.18 -1.83 2.19; Ga -2.66 0.74 0.81; Zn -0.22 2.83 0.77; In -1.10 -2.62 0.82; Ga 2.84 0.18 -1.34; O 1.89 0.45 2.52; O -2.87 -1.33 0.90", "imaginary_wavenumber_cm⁻¹": 153}, "end": {"metals_about_the_emptied_site": "In2Zn"}, "end_over_the_start_eV": {"r²SCAN": -0.53, "HSE06": -0.57, "DD-PBE0": -0.57, "HISS": -0.6, "HSE06, relaxed": -0.57}, "barrier_eV": {"r²SCAN": 0.45, "HSE06": 0.45, "DD-PBE0": 0.46, "HISS": 0.48, "HSE06, relaxed": 0.45}, "barrier's_range_across_methods": {"eV": 0.03, "percent_of_their_mean": 7}, "zero-point_change_eV": 0.0, "rates": {"100 °C": {"prefactor_THz": 5.6, "log10_of_the_rate_per_second": {"r²SCAN": 6.7, "HSE06": 6.6, "DD-PBE0": 6.5, "HISS": 6.2, "HSE06, relaxed": 6.6}, "range_in_decades": 0.4}, "250 °C": {"prefactor_THz": 5.7, "log10_of_the_rate_per_second": {"r²SCAN": 8.4, "HSE06": 8.4, "DD-PBE0": 8.3, "HISS": 8.1, "HSE06, relaxed": 8.4}, "range_in_decades": 0.3}, "400 °C": {"prefactor_THz": 5.7, "log10_of_the_rate_per_second": {"r²SCAN": 9.4, "HSE06": 9.4, "DD-PBE0": 9.3, "HISS": 9.1, "HSE06, relaxed": 9.4}, "range_in_decades": 0.2}}}, {"hop": "the vacancy moves", "saddles_on_the_way": 1, "film's_change": {"furthest_move": "O by 1.95 Å", "move_over_0.5_Å": "4 O and 1 Zn", "bonds_broken": "1 In–O, 1 Ga–O and 2 Zn–O", "bonds_made": "2 Ga–O and 1 Zn–O"}, "saddle": {"its_unstable_mode_moves_most": "O", "moving_O's_metals": "Ga at 1.78 Å (5 O), Ga at 1.80 Å (4 O)", "atoms_within_3.5_Å_of_the_moving_O_xyz": "O 0.00 0.00 0.00; Ga 0.26 -1.19 -1.29; Ga -0.09 0.36 1.76; O -0.93 1.98 1.47; O 0.74 0.04 -2.65; Ga 2.75 0.14 -0.32; O 0.02 -2.81 0.17; O 2.14 -1.65 -1.00; O -0.82 -1.10 2.60; O 2.22 1.94 -0.41; O 1.53 0.66 2.53; Ga -1.36 -2.35 1.36; In 0.53 3.12 0.15; O -0.80 2.71 -1.45; O -1.12 -2.07 -2.23; Ga 0.17 1.78 -2.77", "imaginary_wavenumber_cm⁻¹": 152}, "end": {"metals_about_the_emptied_site": "Ga3"}, "end_over_the_start_eV": {"r²SCAN": -0.31, "HSE06": -0.37, "DD-PBE0": -0.37, "HISS": -0.41, "HSE06, relaxed": -0.36}, "barrier_eV": {"r²SCAN": 0.45, "HSE06": 0.45, "DD-PBE0": 0.45, "HISS": 0.46, "HSE06, relaxed": 0.46}, "barrier's_range_across_methods": {"eV": 0.01, "percent_of_their_mean": 3}, "zero-point_change_eV": -0.01, "rates": {"100 °C": {"prefactor_THz": 5.7, "log10_of_the_rate_per_second": {"r²SCAN": 6.6, "HSE06": 6.7, "DD-PBE0": 6.6, "HISS": 6.5, "HSE06, relaxed": 6.6}, "range_in_decades": 0.2}, "250 °C": {"prefactor_THz": 5.7, "log10_of_the_rate_per_second": {"r²SCAN": 8.4, "HSE06": 8.4, "DD-PBE0": 8.4, "HISS": 8.3, "HSE06, relaxed": 8.3}, "range_in_decades": 0.1}, "400 °C": {"prefactor_THz": 5.7, "log10_of_the_rate_per_second": {"r²SCAN": 9.4, "HSE06": 9.4, "DD-PBE0": 9.4, "HISS": 9.3, "HSE06, relaxed": 9.3}, "range_in_decades": 0.1}}}, {"hop": "the vacancy moves", "saddles_on_the_way": 2, "at_the_highest": "a rearrangement on the way", "film's_change": {"furthest_move": "O by 2.93 Å", "move_over_0.5_Å": "4 O, 1 Zn and 1 In", "bonds_broken": "2 In–O, 1 Ga–O and 1 Zn–O", "bonds_made": "2 In–O, 2 Ga–O and 2 Zn–O"}, "saddle": {"its_unstable_mode_moves_most": "O", "moving_O's_metals": "Ga at 1.87 Å (5 O), Zn at 1.89 Å (3 O)", "atoms_within_3.5_Å_of_the_moving_O_xyz": "O 0.00 0.00 0.00; Ga -1.73 -0.50 -0.48; Zn 0.67 1.69 -0.53; Ga 1.76 -1.79 -0.09; O 2.63 -0.71 1.13; O -2.70 -0.17 1.26; O -1.64 -0.75 -2.38; In -1.61 1.31 2.23; O 0.78 -2.52 -1.66; O -0.27 2.63 -1.85; O -2.08 -2.44 -0.36; O 0.90 -2.96 0.98; O -2.99 1.05 -1.01; O 2.54 2.18 -0.07; In 0.21 -1.18 -3.27", "imaginary_wavenumber_cm⁻¹": 127}, "end": {"metals_about_the_emptied_site": "InGaZn"}, "end_over_the_start_eV": {"r²SCAN": 0.04, "HSE06": 0.07, "DD-PBE0": 0.06, "HISS": 0.09, "HSE06, relaxed": 0.07}, "barrier_eV": {"r²SCAN": 0.6, "HSE06": 0.63, "DD-PBE0": 0.65, "HISS": 0.7, "HSE06, relaxed": 0.63}, "barrier's_range_across_methods": {"eV": 0.1, "percent_of_their_mean": 15}, "zero-point_change_eV": -0.02, "rates": {"100 °C": {"prefactor_THz": 16.0, "log10_of_the_rate_per_second": {"r²SCAN": 5.1, "HSE06": 4.7, "DD-PBE0": 4.5, "HISS": 3.7, "HSE06, relaxed": 4.6}, "range_in_decades": 1.3}, "250 °C": {"prefactor_THz": 15.0, "log10_of_the_rate_per_second": {"r²SCAN": 7.4, "HSE06": 7.1, "DD-PBE0": 7.0, "HISS": 6.4, "HSE06, relaxed": 7.1}, "range_in_decades": 0.9}, "400 °C": {"prefactor_THz": 15.0, "log10_of_the_rate_per_second": {"r²SCAN": 8.7, "HSE06": 8.4, "DD-PBE0": 8.3, "HISS": 7.9, "HSE06, relaxed": 8.4}, "range_in_decades": 0.7}}}], "notes": ["It also shifts to and from a neighbouring place, over less than 0.2 eV and with too low a barrier back to count as a hop."]}, {"charge": "0", "start": {"vacant_O_site_in_the_perfect_film": {"its_metals_(and_how_many_O_each_has)": "Ga at 1.92 Å (4 O), Zn at 2.00 Å (4 O), Ga at 2.11 Å (6 O), In at 2.25 Å (6 O)", "Bader_charge_e": -1.32, "electron's_potential_energy_over_the_mean_at_O_eV": -0.16}, "trapped_electrons": {"of_the_highest_filled_level": "In with 4 O has 21% (and gains 0.70 e), Zn with 3 O has 17% (and gains 0.36 e)", "closest_of_those_metals": "In–Zn at 2.66 Å, against 3.46 in the perfect film"}}, "search": "14 relaxations at neighbouring places, 12 NEBs and 14 saddles", "ionising": "It can give electrons to the conduction band. In r²SCAN the lowest such way found has its top 0.12 eV over the start. That is only an upper bound, and has no rate, since the band lies well over its true edge at this k-point.", "hops": "None with a converged saddle and its electrons trapped all the way was found within about 3.5 eV, which doesn't show that there is none."}], "note_on_the_runs": "A run of rough relaxations has up to four, with the time of all and the steps of the longest.", "run_times": ["rough r²SCAN relaxations of a search, in our DFT code, 11 runs (167 atoms): 133 to 375 s each on 8 vCPUs (AMD EPYC).", "rough r²SCAN bands, with their saddles and descents, in our DFT code, 42 runs (167 atoms): 185 to 1,135 s each on 8 vCPUs (AMD EPYC, Intel Xeon).", "r²SCAN saddle search and single point, in our DFT code, 4 runs (167 atoms): 272 to 516 s each on 8 vCPUs (AMD EPYC).", "single points in HSE06, DD-PBE0, HISS, with the search for lower states, in our DFT code, 6 runs (167 atoms): 38 to 70 s each on one H200.", "HSE06 saddle search and single point, in our DFT code, 3 runs (167 atoms): 26 to 29 s each on one H200.", "r²SCAN relaxation and single point, in our DFT code, 3 runs (167 atoms): 248 to 255 s each on 8 vCPUs (AMD EPYC).", "HSE06 relaxation and single point, in our DFT code, 3 runs (167 atoms): 20 to 24 s each on one H200.", "the whole cell's rough r²SCAN force constants, by finite differences, in our DFT code, 4 runs (167 atoms): 160 to 432 s each on one H200."]}